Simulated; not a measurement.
{"material": "amorphous Si₅₆Al₂₅Ta₁₉ oxynitride with 29% N", "family": "silicate, aluminate and oxynitride glasses", "design": {"Al": 25, "Mg": 0, "Sr": 0, "La": 0, "Y": 0, "Sc": 0, "Ta": 19, "Ti": 0, "nitrogen": 29}, "nominal_atomic_percent": {"Si": 20.58, "Al": 9.19, "Ta": 6.98, "O": 44.9, "N": 18.34}, "method": "One small cell of this glass, which a learned potential quenched from the melt. r²SCAN in the DFT code relaxed the atoms without spin, in a cell whose volume the potential had set, and HSE06 was run on the result. A gap lies between a cell's highest filled and lowest empty levels at Γ, so tail and defect states count. The formation energy is from the elements' crystals and O₂ and N₂ molecules, with no correction. The quench is many orders of magnitude faster than any real melt's, and the glass has no hydrogen or pores, so a deposited film may be denser or lighter. This composition may crystallise, unmix or lose nitrogen when it is really melted.", "check_against_measurements": "None of these values has been checked against measurements.", "atoms_in_the_cell": {"Al": 7, "N": 15, "O": 37, "Si": 17, "Ta": 6}, "shows_crystalline_order": false, "formation_energy_ev_per_atom": -2.33, "r2scan_gap_ev": 2.517, "hse06_gap_ev": 3.516, "relaxation": {"converged": true, "steps": 9, "energy_change_ev": -0.259, "largest_force_left_ev_per_angstrom": 0.024}, "structure_from_the_learned_potential": {"cubic_cell_side_angstrom": 10.343, "positions_angstrom": {"Al": [[2.621, 8.702, 4.815], [6.63, 5.146, 7.732], [1.547, 2.093, 1.706], [5.285, 9.827, 3.197], [10.079, 9.277, 5.612], [9.876, 3.468, 4.121], [7.145, 7.376, 2.499]], "N": [[6.96, 9.1, 2.859], [1.576, 0.056, 1.569], [5.4, 3.914, 3.704], [10.137, 9.923, 7.338], [7.363, 0.356, 7.371], [3.839, 8.508, 3.335], [6.169, 1.496, 9.673], [9.437, 7.523, 5.237], [0.372, 7.553, 2.549], [7.185, 6.3, 3.941], [6.061, 2.765, 6.161], [1.951, 9.115, 9.239], [2.242, 6.591, 7.978], [2.744, 3.034, 2.907], [3.573, 0.988, 10.107]], "O": [[7.509, 5.511, 6.227], [0.269, 7.106, 10.052], [4.787, 3.154, 1.087], [8.859, 1.481, 9.081], [3.568, 3.025, 8.302], [5.897, 7.22, 1.184], [8.403, 7.23, 1.145], [7.268, 3.745, 8.523], [8.305, 3.972, 3.0], [0.867, 2.682, 4.876], [1.775, 1.194, 8.14], [7.298, 1.262, 3.613], [5.558, 10.164, 5.012], [6.771, 8.063, 6.153], [0.028, 5.181, 4.121], [2.884, 4.432, 5.511], [3.376, 2.037, 5.452], [9.866, 5.125, 1.199], [0.999, 9.446, 4.179], [10.286, 2.765, 2.302], [6.901, 6.542, 8.78], [3.92, 5.474, 2.207], [4.857, 5.218, 7.036], [8.145, 3.125, 0.548], [3.891, 8.957, 0.701], [8.476, 2.946, 5.218], [2.684, 6.848, 0.363], [4.151, 7.898, 5.969], [4.951, 9.897, 7.457], [5.987, 9.223, 9.567], [8.512, 9.106, 9.328], [1.825, 7.012, 4.97], [2.097, 9.429, 6.384], [5.092, 0.731, 1.992], [9.449, 10.113, 2.431], [1.657, 2.733, 0.051], [8.717, 10.2, 4.918]], "Si": [[8.826, 0.037, 8.282], [4.216, 3.868, 2.466], [7.788, 6.986, 5.394], [2.388, 3.015, 4.562], [1.459, 9.967, 7.786], [2.579, 2.072, 9.243], [5.41, 8.997, 6.161], [9.147, 3.745, 1.61], [8.104, 10.194, 3.343], [0.282, 6.753, 4.216], [10.021, 6.744, 1.169], [7.601, 2.487, 9.484], [0.576, 9.395, 2.559], [6.046, 0.17, 8.533], [1.793, 7.389, 9.441], [2.678, 9.942, 0.277], [4.961, 1.575, 0.636]], "Ta": [[7.186, 7.883, 9.972], [7.283, 1.38, 5.585], [7.003, 4.351, 4.435], [3.129, 6.253, 6.452], [3.973, 7.348, 1.738], [4.284, 3.276, 6.573]]}}, "structure_relaxed_by_dft": {"cubic_cell_side_angstrom": 10.343, "positions_angstrom": {"Al": [[2.588, 8.72, 4.795], [6.664, 5.135, 7.746], [1.559, 2.093, 1.671], [5.23, 9.795, 3.179], [10.024, 9.282, 5.614], [9.916, 3.468, 4.148], [7.111, 7.377, 2.505]], "N": [[6.93, 9.1, 2.878], [1.564, 0.052, 1.567], [5.449, 3.956, 3.547], [10.151, 9.94, 7.329], [7.38, 0.403, 7.394], [3.783, 8.472, 3.32], [6.173, 1.463, 9.7], [9.433, 7.529, 5.236], [0.378, 7.551, 2.554], [7.17, 6.308, 3.952], [6.1, 2.869, 6.041], [1.915, 9.113, 9.23], [2.233, 6.586, 7.96], [2.762, 3.016, 2.889], [3.542, 0.979, 10.134]], "O": [[7.523, 5.534, 6.253], [0.246, 7.103, 10.052], [4.752, 3.148, 1.015], [8.887, 1.47, 9.151], [3.632, 2.963, 8.301], [5.878, 7.222, 1.175], [8.397, 7.256, 1.165], [7.25, 3.712, 8.541], [8.35, 3.919, 3.072], [0.909, 2.645, 4.87], [1.787, 1.201, 8.118], [7.312, 1.29, 3.642], [5.472, 10.137, 4.978], [6.784, 8.092, 6.15], [0.068, 5.174, 4.153], [2.924, 4.432, 5.521], [3.414, 2.078, 5.455], [9.824, 5.13, 1.238], [0.966, 9.464, 4.198], [10.305, 2.768, 2.297], [6.946, 6.529, 8.801], [3.875, 5.467, 2.194], [4.85, 5.216, 7.066], [8.116, 3.124, 0.585], [3.856, 8.946, 0.71], [8.601, 2.874, 5.313], [2.653, 6.815, 0.344], [4.189, 7.88, 5.991], [4.954, 9.932, 7.451], [5.979, 9.182, 9.519], [8.524, 9.093, 9.292], [1.82, 7.015, 4.985], [2.145, 9.427, 6.387], [5.074, 0.737, 2.01], [9.42, 10.087, 2.463], [1.664, 2.756, 0.014], [8.654, 10.192, 4.947]], "Si": [[8.842, 0.064, 8.276], [4.185, 3.869, 2.383], [7.791, 6.985, 5.408], [2.409, 3.019, 4.544], [1.473, 9.979, 7.764], [2.588, 2.059, 9.233], [5.418, 9.018, 6.157], [9.138, 3.726, 1.64], [8.071, 10.19, 3.364], [0.281, 6.753, 4.228], [10.01, 6.74, 1.178], [7.607, 2.47, 9.514], [0.558, 9.399, 2.568], [6.055, 0.174, 8.529], [1.775, 7.392, 9.445], [2.657, 9.929, 0.275], [4.94, 1.549, 0.638]], "Ta": [[7.219, 7.9, 9.963], [7.363, 1.46, 5.588], [6.962, 4.367, 4.403], [3.145, 6.293, 6.445], [3.954, 7.339, 1.712], [4.313, 3.293, 6.581]]}}, "run_times": ["a learned potential's quench at 7 K/ps in LAMMPS, 4 melts to a run, 4 runs (400 atoms): 2,966 to 3,001 s each on 4 vCPUs (AMD EPYC).", "a learned potential's quench of 6 small cells in LAMMPS (82 atoms): 177 s on 4 vCPUs (AMD EPYC).", "r²SCAN relaxation, 6 runs (79 to 82 atoms): 32 to 54 s each on 16 vCPUs (Intel Xeon).", "r²SCAN single point, 6 runs (79 to 82 atoms): 8 to 11 s each on 16 vCPUs (Intel Xeon).", "HSE06 single point, 6 runs (79 to 82 atoms): 16 to 26 s each on 16 vCPUs (Intel Xeon)."]}